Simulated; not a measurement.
{"series": "Adsorption of Hacac on α-Al₂O₃(1-102)", "what_changes": "how the surface is ended", "about": "These values are gathered from the members' own records, and the series may have further members that aren't given here. A pair of members is compared in the methods that have both. The methods disagree on it if two put it in opposite orders, each by more than any stated margin, and it's otherwise too close to tell if one is within that margin. Signs are counted likewise. A percentage is null where the mean size is within the margin. Agreement between methods doesn't show that they're right.", "quantities": [{"quantity": "adsorption energy, in eV", "methods_and_checks": ["Plane-wave PAW DFT, with one adsorbate in a periodic slab's cell. A learned potential proposed the poses, r²SCAN+rVV10 relaxed the best, and the other functionals took its lowest structure, which they relaxed again on metals and left as it was elsewhere, so another form may be lower in them. Each value is for the lowest structure found in which the adsorbate stays whole, counted from the clean slab and the free adsorbate, and is negative for binding. A member that reacted in every start, or in effect in its lowest structure, is missing. Reactions weren't searched for and no barrier was calculated, so a member with no remark on a lower product may be only metastable too. Members can also differ in their cell, as each one's coverage shows, and unlike surfaces in their slab's thickness and in how fully they're ended."], "members": [{"member": "bare α-Al₂O₃(1-102)", "note": "0.8 per nm²; O bonded to the surface's Al at 1.90 Å, hydrogen-bonded; the search also met a lower product of a reaction, at -3.03 eV in r²SCAN+rVV10", "r²SCAN+rVV10": -2.14, "rev-vdW-DF2": -1.81, "RPBE-D3": -1.65, "HSE06-D3": -2.1, "ωB97M-V": -2.25}, {"member": "fluorinated α-Al₂O₃(1-102), with 8.2 terminal F and 8.2 bridging F per nm²", "note": "0.8 per nm²; O bonded to the surface's Al at 1.74 Å, hydrogen-bonded, with 2 Al–O and 1 Al–F bonds of the slab opened; counted from a metastable form of the clean slab; its class is unchecked against measurements", "r²SCAN+rVV10": -2.72, "rev-vdW-DF2": -2.35, "RPBE-D3": -2.16, "HSE06-D3": -2.57, "ωB97M-V": -2.77}, {"member": "hydroxylated α-Al₂O₃(1-102), with 4.1 terminal OH and 4.1 bridging OH per nm²", "note": "0.8 per nm²; O bonded to the surface's Al at 1.86 Å, hydrogen-bonded; counted from a metastable form of the clean slab; the search also met a lower product of a reaction, at -1.91 eV in r²SCAN+rVV10; its class is unchecked against measurements", "r²SCAN+rVV10": -1.79, "rev-vdW-DF2": -1.5, "RPBE-D3": -1.46, "HSE06-D3": -1.71, "ωB97M-V": -1.85}], "agreement": {"margin": 0.05, "all methods": {"on_each_member's_sign": {"agree": 3, "disagree": 0}, "on_each_pair's_order": {"agree": 3, "disagree": 0}}, "rev-vdW-DF2 against r²SCAN+rVV10": {"on_each_member's_sign": {"agree": 3, "disagree": 0}, "on_each_pair's_order": {"agree": 3, "disagree": 0}, "mean_difference": 0.33, "mean_absolute_difference_as_percent_of_the_mean_size": 14.9, "mean_absolute_difference_in_changes_between_members_as_percent_of_their_mean_size": 8.6}, "RPBE-D3 against r²SCAN+rVV10": {"on_each_member's_sign": {"agree": 3, "disagree": 0}, "on_each_pair's_order": {"agree": 3, "disagree": 0}, "mean_difference": 0.46, "mean_absolute_difference_as_percent_of_the_mean_size": 20.8, "mean_absolute_difference_in_changes_between_members_as_percent_of_their_mean_size": 24.7}, "HSE06-D3 against r²SCAN+rVV10": {"on_each_member's_sign": {"agree": 3, "disagree": 0}, "on_each_pair's_order": {"agree": 3, "disagree": 0}, "mean_difference": 0.09, "mean_absolute_difference_as_percent_of_the_mean_size": 4.1, "mean_absolute_difference_in_changes_between_members_as_percent_of_their_mean_size": 11.8}, "ωB97M-V against r²SCAN+rVV10": {"on_each_member's_sign": {"agree": 3, "disagree": 0}, "on_each_pair's_order": {"agree": 3, "disagree": 0}, "mean_difference": -0.0733, "mean_absolute_difference_as_percent_of_the_mean_size": 3.3, "mean_absolute_difference_in_changes_between_members_as_percent_of_their_mean_size": 6.5}}}]}